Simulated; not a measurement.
{"material": "amorphous Si₅₇Al₃₈Ti₅ oxide", "family": "silicate, aluminate and oxynitride glasses", "design": {"Al": 38, "Mg": 0, "Sr": 0, "La": 0, "Y": 0, "Sc": 0, "Ta": 0, "Ti": 5, "nitrogen": 0}, "nominal_atomic_percent": {"Si": 20.29, "Al": 13.52, "Ti": 1.78, "O": 64.41}, "method": "One small cell of this glass, which a learned potential quenched from the melt. r²SCAN in the DFT code relaxed the atoms without spin, in a cell whose volume the potential had set, and HSE06 was run on the result. A gap lies between a cell's highest filled and lowest empty levels at Γ, so tail and defect states count. The formation energy is from the elements' crystals and O₂ and N₂ molecules, with no correction. The quench is many orders of magnitude faster than any real melt's, and the glass has no hydrogen or pores, so a deposited film may be denser or lighter. This composition may crystallise or unmix when it is really melted.", "check_against_measurements": "None of these values has been checked against measurements.", "atoms_in_the_cell": {"Al": 10, "O": 51, "Si": 16, "Ti": 2}, "shows_crystalline_order": false, "formation_energy_ev_per_atom": -2.986, "r2scan_gap_ev": 3.559, "hse06_gap_ev": 4.924, "relaxation": {"converged": true, "steps": 9, "energy_change_ev": -0.121, "largest_force_left_ev_per_angstrom": 0.049}, "structure_from_the_learned_potential": {"cubic_cell_side_angstrom": 10.372, "positions_angstrom": {"Al": [[2.635, 7.367, 7.416], [0.151, 7.72, 5.763], [8.971, 1.0, 7.007], [6.391, 1.26, 7.817], [1.222, 6.702, 1.275], [9.985, 2.697, 4.321], [8.524, 5.563, 0.265], [3.248, 10.352, 6.878], [7.836, 8.935, 2.353], [8.207, 3.009, 1.884]], "O": [[1.632, 3.92, 9.575], [8.134, 4.557, 6.853], [1.918, 2.809, 1.825], [10.038, 1.54, 5.733], [1.198, 0.362, 1.2], [4.911, 3.573, 5.469], [2.21, 10.197, 8.282], [6.053, 0.735, 9.391], [7.986, 7.162, 10.285], [0.663, 1.291, 3.617], [6.38, 6.462, 6.57], [7.321, 0.681, 6.301], [7.835, 4.438, 9.479], [2.731, 6.758, 0.444], [0.187, 9.338, 5.077], [0.674, 3.997, 4.587], [7.375, 1.722, 1.103], [8.506, 2.781, 3.547], [5.457, 0.796, 4.261], [7.889, 5.516, 4.482], [5.058, 0.77, 1.532], [2.226, 0.647, 5.663], [2.278, 5.681, 7.585], [5.599, 5.301, 3.397], [1.302, 5.374, 2.452], [3.286, 3.284, 7.619], [9.702, 3.178, 0.98], [4.681, 1.197, 6.987], [9.197, 9.57, 1.547], [7.326, 7.299, 2.636], [6.418, 8.536, 8.61], [10.294, 5.769, 0.437], [6.739, 9.345, 0.822], [6.012, 3.136, 7.772], [3.653, 8.604, 6.555], [7.748, 4.848, 1.815], [1.188, 6.603, 4.911], [4.061, 4.986, 9.462], [6.004, 9.033, 5.776], [5.405, 7.088, 0.288], [4.01, 7.406, 8.56], [8.995, 7.078, 6.244], [4.609, 2.946, 2.997], [8.175, 2.158, 8.06], [0.946, 8.208, 1.989], [3.144, 4.946, 4.208], [3.089, 0.786, 3.07], [9.873, 10.227, 7.862], [0.491, 8.91, 9.88], [1.001, 8.093, 7.389], [7.626, 9.835, 3.812]], "Si": [[0.777, 0.429, 5.075], [7.605, 3.71, 8.099], [6.656, 8.01, 10.134], [6.624, 10.266, 4.957], [7.87, 5.966, 6.042], [2.754, 4.502, 8.564], [4.616, 2.877, 6.865], [0.321, 9.365, 1.08], [4.615, 1.323, 2.973], [0.786, 9.448, 8.393], [1.763, 1.311, 2.345], [7.131, 5.779, 3.082], [4.551, 4.218, 3.996], [4.05, 6.546, 9.964], [6.346, 0.639, 0.574], [1.541, 5.253, 4.096]], "Ti": [[5.496, 7.959, 7.129], [0.86, 3.996, 0.868]]}}, "structure_relaxed_by_dft": {"cubic_cell_side_angstrom": 10.372, "positions_angstrom": {"Al": [[2.649, 7.38, 7.415], [0.155, 7.709, 5.77], [8.974, 1.031, 7.017], [6.38, 1.28, 7.837], [1.251, 6.739, 1.264], [9.978, 2.701, 4.301], [8.563, 5.567, 0.269], [3.221, 10.347, 6.897], [7.838, 8.934, 2.371], [8.222, 3.006, 1.847]], "O": [[1.623, 3.918, 9.565], [8.138, 4.515, 6.817], [1.873, 2.838, 1.887], [10.017, 1.551, 5.721], [1.173, 0.396, 1.179], [4.967, 3.581, 5.481], [2.208, 10.195, 8.316], [6.009, 0.706, 9.391], [8.01, 7.175, 10.324], [0.647, 1.261, 3.617], [6.386, 6.427, 6.561], [7.311, 0.721, 6.31], [7.821, 4.494, 9.451], [2.713, 6.779, 0.343], [0.135, 9.325, 5.063], [0.63, 4.03, 4.547], [7.4, 1.728, 1.033], [8.507, 2.73, 3.5], [5.398, 0.753, 4.312], [7.892, 5.503, 4.46], [5.104, 0.739, 1.584], [2.184, 0.626, 5.686], [2.259, 5.704, 7.613], [5.591, 5.278, 3.382], [1.362, 5.409, 2.439], [3.27, 3.316, 7.588], [9.694, 3.244, 0.902], [4.661, 1.218, 7.009], [9.208, 9.586, 1.589], [7.303, 7.307, 2.663], [6.456, 8.491, 8.613], [10.319, 5.787, 0.46], [6.763, 9.346, 0.815], [6.005, 3.132, 7.796], [3.657, 8.622, 6.555], [7.755, 4.851, 1.812], [1.211, 6.612, 4.906], [4.068, 4.967, 9.456], [6.063, 9.027, 5.836], [5.408, 7.075, 0.279], [4.073, 7.354, 8.503], [8.999, 7.044, 6.241], [4.617, 2.913, 3.023], [8.165, 2.161, 8.106], [0.98, 8.24, 1.991], [3.139, 4.894, 4.247], [3.073, 0.765, 3.047], [9.871, 10.233, 7.843], [0.457, 8.913, 9.89], [1.013, 8.111, 7.383], [7.603, 9.86, 3.82]], "Si": [[0.744, 0.411, 5.073], [7.606, 3.719, 8.103], [6.669, 7.991, 10.153], [6.614, 10.272, 4.977], [7.876, 5.936, 6.018], [2.745, 4.512, 8.57], [4.615, 2.898, 6.875], [0.323, 9.382, 1.086], [4.594, 1.295, 3.004], [0.781, 9.451, 8.405], [1.739, 1.323, 2.343], [7.117, 5.774, 3.068], [4.559, 4.197, 4.006], [4.065, 6.531, 9.931], [6.356, 0.632, 0.573], [1.551, 5.259, 4.08]], "Ti": [[5.524, 7.927, 7.144], [0.868, 4.028, 0.863]]}}, "run_times": ["a learned potential's quench at 7 K/ps in LAMMPS, 4 melts to a run, 4 runs (399 atoms): 3,642 to 3,796 s each on 4 vCPUs (AMD EPYC).", "a learned potential's quench of 6 small cells in LAMMPS (79 atoms): 213 s on 4 vCPUs (AMD EPYC).", "r²SCAN relaxation, 6 runs (76 to 81 atoms): 23 to 61 s each on 16 vCPUs (AMD EPYC, Intel Xeon).", "r²SCAN single point, 6 runs (76 to 81 atoms): 5 to 10 s each on 16 vCPUs (AMD EPYC, Intel Xeon).", "HSE06 single point, 6 runs (76 to 81 atoms): 12 to 22 s each on 16 vCPUs (AMD EPYC, Intel Xeon)."]}